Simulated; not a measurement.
{"material": "Cmcm HfSi₂(010) on I-42d MgGeAs₂(001)", "family": "metals on semiconductors and insulators", "design": {"substrate": "MgGeAs2", "film": "HfSi2", "fit": 1}, "method": "One abrupt interface between two stoichiometric slabs in vacuum, at 0 K, with the film strained to the substrate. Indices are on the axes of each space group's standard setting. Each crystal was relaxed beforehand in r²SCAN+rVV10 in VASP. The learned potential PET-MAD ranked its faces and endings, and with D3 chose the arrangement, and but for magnetic metals and some other magnets set the film's thinning and inner displacements and each slab's far face, which DFT holds as they are. r²SCAN+rVV10 in our DFT code (PAW, 480 eV, dipole correction) relaxed up to 6 Å on each side of the interface, and the same atoms of each slab alone, for up to three pairs of endings. The values are those of the pair with the highest work of separation less the cost of its two cuts, which is the potential's less what the bare slabs gain in DFT. That pair's bare substrate is then looked up in a table, made once beforehand, of the slabs that this library's calculations relaxed for the same cut of that face. The lowest in the same cell and on the same k-mesh is taken, unless one on another mesh, or in a smaller cell that tiles this one, is clearly lower. Any with more paired anions is passed over. The table's slab is run as it stands, in this cell and on this k-mesh, and here it's 0.21 J/m² lower than the search's own. So the work of separation, the substrate's bare levels and the dipole are that slab's. The field that carries the joined cell's band edges to the interface is still fitted with the search's own slab. That pair's bare film is then compared, by its shape, with a table, made once beforehand, of the substrates that this library's calculations relaxed for the same cut of its face. Here the most like of them lies clearly above the lowest in a cell that tiles this one, of those with no more paired anions. So the film is also started from that lowest slab, strained to fit, and relaxed and run in the same way as the search's. It ends 0.07 J/m² lower, so the work of separation, the film's bare levels and the dipole are that film's. Band edges are those of the unstrained bulk crystals in HSE06, plus any spin–orbit shift, lined up by the atoms' potentials in each slab's middle, and followed to the interface along any field there. The spin–orbit shifts of MgGeAs₂ are from r²SCAN in VASP.", "check_against_measurements": {"summary": "The barriers were compared with published measurements on 249 pairs, whatever face was measured and with a pair's two barriers related by its measured gap, and were 0.45 eV off for electrons and 0.53 for holes (root mean square), with the largest misses on wide gaps. Their differences between two substrates under one metal beat predicting none, though for electrons only narrowly without the gaps of over 5 eV, but those between two metals on one substrate didn't: they were 0.44 eV off against 0.38, though 70% of those measured at 0.2 eV or more had the right sign. The works were compared with those of 62 pairs, mostly from liquid drops on ceramics or glass and then raised by 28% (the median by which the solid metals' calculated surface energies exceed their liquids' measured surface tensions), and were 0.76 J/m² too high on average, most of all on nitrides, SiC and diamond, and their differences were worse than predicting none (1.04 against 0.54 J/m²). The dipole is unchecked. Where two metals' barriers were calculated to differ by 0.65 eV or more, the measured difference was typically a third of that, so a ranking of metals is the calculation's, and may not hold in real contacts. The 25 electron barriers that were calculated at 0.6 eV or less, with 1.5 eV or more for holes, were 0.5 eV too low on average. About a fifth of the library was added after this comparison: most of its magnets, ordered alloys and semimetals, every crystal of over 24 atoms, and those with Pr, Nd or a noble gas. Eleven electron barriers with those metals, seven of them Cr's, were then 0.77 eV off, or 0.43 without Cr on BN, which was 2.2 eV too low. Three more were stopped unfinished.", "properties": {"electron barrier": {"bar": "missed, with an error in a change of substrate of 0.63 eV, against a bar of 0.40 and 1.31 for predicting no change", "least_change_taken_as_resolved": "0.65 eV"}, "hole barrier": {"bar": "missed, with an error in a change of substrate of 0.80 eV, against a bar of 0.40 and 1.71 for predicting no change", "least_change_taken_as_resolved": "0.8 eV"}}, "failed": {"a barrier's change between two metals on one substrate": "an error of 0.44 eV, against a bar of 0.40 and 0.38 for predicting no change", "work of separation": "an error in a change of 1.04 J/m², against a bar of 0.45 and 0.54 for predicting no change"}}, "known_limit": "Against measurements of liquid metals on crystals with a gap, this method's works of separation did worse than predicting no change. They are those of ideal, clean faces, and can be many times the measured ones, above all on diamond, SiC and nitrides. Our DFT code often warns that a k-mesh, which is shifted off Γ, lacks the crystal's symmetry. For 107 bulk crystals with that warning, the HSE06 gaps were within 0.1 eV of VASP's. Its effect on the slabs is untested.", "warnings": ["Nothing tests how far the two crystals would react in time, or whether this interface could be grown. Other faces, endings or oxygen contents can give very different values."], "caution": "Some of these results are doubtful; see the notes after them.", "substrate": {"formula": "MgGeAs2", "space_group": "I-42d", "lattice_lengths_A": [5.944, 5.944, 11.071], "face": "(001)", "cells_in_the_ending": 1, "outer_planes_before_relaxing": "As, MgGe at 1.4 Å, As₂ at 2.8 Å (the cut goes through a plane of As₂, and leaves it partly filled, with As)", "on_the_relaxed_bare_face": "each element's outermost atom lies at a depth of 0.0 Å for As, 1.2 Å for Ge and 1.8 Å for Mg", "hse06_gap_eV": 1.51, "r2scan_rvv10_gap_without_spin_orbit_coupling_eV": 1.25, "spin_orbit_coupling_included": true, "bare_ionisation_energy_eV": 5.3, "bare_electron_affinity_eV": 3.78}, "film": {"formula": "HfSi2", "space_group": "Cmcm", "lattice_lengths_A": [3.649, 14.542, 3.638], "face": "(010)", "cells_in_the_ending": 1, "outer_planes_before_relaxing": "Hf, Si at 0.8 Å, Si at 2.3 Å", "on_the_relaxed_bare_face": "each element's outermost atom lies at a depth of 0.0 Å for Si and 0.9 Å for Hf", "note": "The lattice lengths are the unstrained crystal's, and the bare levels the strained film's.", "bare_work_function_eV": null}, "fit": "5 cells of HfSi₂(010) on 2 of MgGeAs₂(001), with [201] along [110], in 70.7 Å² and 124 atoms; the film is strained by +3.3% and +3.0% in the plane and −2.1% along its normal", "values": {"electron_barrier_eV": 0.77, "hole_barrier_eV": 0.75, "work_of_separation_J_per_m2": null, "shortest_distance_across_A": 2.34, "interface_dipole_eV": null}, "standard_errors": {}, "definitions": {"electron_barrier_eV": "The substrate's conduction edge less the Fermi level.", "hole_barrier_eV": "The Fermi level less the substrate's valence edge.", "work_of_separation_J_per_m2": "The energy to part the interface into two relaxed slabs, with the film still strained.", "shortest_distance_across_A": "The shortest distance between an atom of the substrate and one of the film.", "interface_dipole_eV": "How far joining raises the film's levels against the substrate's, from where a common vacuum level puts them."}, "search": ["MgGeAs₂ ends, before relaxing and in one cell of its face, in As, MgGe at 1.4 Å, As₂ at 2.8 Å (the cut goes through a plane of As₂, and leaves it partly filled, with As)", "HfSi₂ ends, before relaxing and in one cell of its face, in Hf, Si at 0.8 Å, Si at 2.3 Å"], "other_endings": null, "bonding": "shortest distance across 2.34 Å (Si–As, the film's atom first); contacts within 1.17 times their covalent radii and 0.7 Å of both atoms' shortest: Si–As 2.8 per nm² at 2.34–2.65 Å, Hf–As 8.5 per nm² at 2.68–3.14 Å, Hf–Ge 4.2 per nm² at 2.75–3.03 Å, Hf–Mg 4.2 per nm² at 3.00–3.38 Å", "structure": {"cell_A": [[5.944, 5.944, 0.0], [-5.944, 5.944, 0.0], [0.0, 0.0, 48.0]], "symbols": "As Mg Ge As As Mg Ge As As Mg Ge As As Mg Ge As As Mg Ge As As Mg Ge As As Mg Ge As As Mg Ge As As Mg Ge As As Mg Ge As As Mg Ge As As Mg Ge As As Mg Ge As As Mg Ge As As Mg Ge As As Mg Ge As Si Si Hf Si Si Hf Si Si Hf Si Si Hf Si Si Hf Si Si Hf Si Si Hf Si Si Hf Si Si Hf Si Si Hf Si Si Hf Si Si Hf Si Si Hf Si Si Hf Si Si Hf Si Si Hf Si Si Hf Si Si Hf Si Si Hf Si Si Hf", "substrate_atoms": 64, "positions_from_the_learned_potential_A": [[3.68, 4.07, 6.55], [-0.21, 3.31, 7.9], [-2.63, 5.51, 8.26], [1.44, 4.6, 9.45], [-1.4, 7.3, 9.34], [-2.97, 8.87, 10.78], [0.0, 0.03, 10.85], [1.34, 1.49, 12.2], [-1.34, 10.4, 12.2], [-2.97, 5.94, 13.59], [0.0, 2.97, 13.59], [-1.49, 7.58, 14.97], [1.49, 4.31, 14.97], [0.0, 0.0, 16.36], [2.97, 2.97, 16.36], [4.31, 4.46, 17.74], [-4.31, 7.43, 17.74], [0.0, 2.97, 19.12], [-2.97, 5.94, 19.12], [1.49, 4.61, 20.51], [-1.49, 7.28, 20.51], [2.97, 2.97, 21.89], [0.0, 0.0, 21.89], [1.23, 1.61, 23.19], [-1.38, 10.48, 23.3], [-3.22, 5.84, 24.23], [0.03, 2.84, 24.93], [-1.75, 7.65, 25.34], [1.46, 4.39, 26.42], [-0.56, 10.99, 27.16], [-2.68, 8.9, 27.2], [-4.03, 6.81, 27.66], [-2.26, 4.07, 6.55], [-0.21, 9.25, 7.9], [3.32, 5.51, 8.26], [-4.51, 4.6, 9.45], [4.55, 7.3, 9.34], [2.98, 8.87, 10.78], [0.0, 5.97, 10.85], [1.34, 7.43, 12.2], [-1.34, 4.46, 12.2], [2.97, 5.94, 13.59], [0.0, 8.92, 13.59], [-1.49, 1.63, 14.97], [1.49, 10.26, 14.97], [0.0, 5.94, 16.36], [-2.97, 2.97, 16.36], [-1.63, 4.46, 17.74], [1.63, 7.43, 17.74], [0.0, 8.92, 19.12], [2.97, 5.94, 19.12], [-4.46, 4.61, 20.51], [4.46, 7.28, 20.51], [-2.97, 2.97, 21.89], [0.0, 5.94, 21.89], [1.46, 7.34, 23.21], [-1.26, 4.37, 23.4], [2.95, 6.02, 24.94], [0.04, 8.85, 24.38], [-1.46, 1.63, 26.63], [1.43, 10.22, 25.77], [-1.01, 5.37, 26.43], [-2.83, 3.58, 27.42], [-0.06, 7.17, 28.14], [-3.1, 4.0, 41.44], [-4.28, 6.37, 41.45], [1.06, 10.53, 39.34], [-2.51, 5.78, 38.74], [0.47, 8.75, 37.18], [-3.1, 4.0, 36.46], [2.25, 8.16, 34.38], [1.06, 10.54, 34.39], [0.47, 8.78, 32.35], [-3.11, 3.99, 31.55], [1.02, 10.55, 29.95], [-2.41, 5.75, 29.48], [1.65, 6.38, 41.44], [0.47, 8.75, 41.45], [-0.13, 6.97, 39.34], [2.25, 8.16, 38.74], [-0.72, 5.19, 37.18], [1.65, 6.37, 36.46], [1.06, 4.59, 34.38], [-0.13, 6.97, 34.39], [-0.73, 5.15, 32.35], [1.74, 6.33, 31.64], [-0.13, 6.94, 30.44], [2.19, 8.12, 29.55], [0.46, 2.81, 41.44], [-0.71, 5.18, 41.45], [-1.32, 3.4, 39.34], [1.06, 4.59, 38.74], [4.03, 7.56, 37.18], [0.46, 2.81, 36.46], [-0.13, 1.02, 34.38], [-1.32, 3.4, 34.39], [4.06, 7.57, 32.32], [0.49, 2.82, 31.52], [-1.3, 3.39, 29.99], [1.03, 4.67, 29.4], [-0.73, 11.13, 41.44], [4.04, 7.56, 41.45], [3.44, 5.78, 39.34], [-0.13, 1.02, 38.74], [2.84, 4.0, 37.18], [-0.72, 11.13, 36.46], [-1.32, 9.35, 34.38], [3.44, 5.78, 34.39], [2.84, 4.0, 32.34], [5.2, 5.21, 31.52], [3.43, 5.75, 29.83], [-0.18, 1.08, 29.38], [-1.92, 7.57, 41.44], [2.85, 4.0, 41.45], [-3.7, 8.16, 39.34], [-1.32, 9.35, 38.74], [-4.29, 6.37, 37.18], [-1.91, 7.56, 36.46], [-2.5, 5.78, 34.38], [-3.69, 8.16, 34.39], [-4.32, 6.36, 32.29], [-2.0, 7.57, 31.65], [-3.72, 8.16, 29.94], [-1.33, 9.26, 29.56]], "relaxed_positions_A": [[3.68, 4.07, 6.55], [-0.21, 3.31, 7.9], [-2.63, 5.51, 8.26], [1.44, 4.6, 9.45], [-1.4, 7.3, 9.34], [-2.97, 8.87, 10.78], [0.0, 0.03, 10.85], [1.34, 1.49, 12.2], [-1.34, 10.4, 12.2], [-2.97, 5.94, 13.59], [0.0, 2.97, 13.59], [-1.49, 7.58, 14.97], [1.49, 4.31, 14.97], [0.0, 0.0, 16.36], [2.97, 2.97, 16.36], [4.31, 4.46, 17.74], [-4.31, 7.43, 17.74], [0.0, 2.97, 19.12], [-2.97, 5.94, 19.12], [1.49, 4.61, 20.51], [-1.49, 7.28, 20.51], [2.97, 2.97, 21.89], [0.0, 0.0, 21.89], [1.25, 1.59, 23.18], [-1.38, 10.48, 23.3], [-3.21, 5.81, 24.21], [0.04, 2.83, 24.93], [-1.79, 7.63, 25.35], [1.46, 4.4, 26.36], [-0.56, 11.02, 27.2], [-2.71, 8.89, 27.23], [-4.06, 6.8, 27.7], [-2.26, 4.07, 6.55], [-0.21, 9.25, 7.9], [3.32, 5.51, 8.26], [-4.51, 4.6, 9.45], [4.55, 7.3, 9.34], [2.98, 8.87, 10.78], [0.0, 5.97, 10.85], [1.34, 7.43, 12.2], [-1.34, 4.46, 12.2], [2.97, 5.94, 13.59], [0.0, 8.92, 13.59], [-1.49, 1.63, 14.97], [1.49, 10.26, 14.97], [0.0, 5.94, 16.36], [-2.97, 2.97, 16.36], [-1.63, 4.46, 17.74], [1.63, 7.43, 17.74], [0.0, 8.92, 19.12], [2.97, 5.94, 19.12], [-4.46, 4.61, 20.51], [4.46, 7.28, 20.51], [-2.97, 2.97, 21.89], [0.0, 5.94, 21.89], [1.44, 7.35, 23.2], [-1.25, 4.35, 23.39], [2.97, 6.07, 24.93], [0.02, 8.83, 24.42], [-1.47, 1.69, 26.68], [1.4, 10.25, 25.77], [-1.0, 5.39, 26.48], [-2.87, 3.62, 27.43], [0.02, 7.19, 28.15], [-3.1, 4.0, 41.54], [-4.28, 6.37, 41.55], [1.06, 10.53, 39.44], [-2.5, 5.78, 38.85], [0.47, 8.75, 37.28], [-3.1, 4.0, 36.56], [2.26, 8.16, 34.48], [1.07, 10.53, 34.5], [0.47, 8.75, 32.44], [-3.09, 3.99, 31.63], [1.03, 10.53, 30.05], [-2.41, 5.75, 29.53], [1.65, 6.38, 41.54], [0.48, 8.75, 41.55], [-0.13, 6.97, 39.44], [2.25, 8.16, 38.85], [-0.72, 5.18, 37.28], [1.66, 6.37, 36.56], [1.07, 4.59, 34.48], [-0.12, 6.97, 34.5], [-0.73, 5.18, 32.45], [1.74, 6.32, 31.7], [-0.12, 6.93, 30.47], [2.19, 8.12, 29.59], [0.47, 2.81, 41.54], [-0.71, 5.18, 41.55], [-1.32, 3.4, 39.44], [1.06, 4.59, 38.85], [4.04, 7.56, 37.28], [0.47, 2.81, 36.56], [-0.12, 1.02, 34.48], [-1.31, 3.4, 34.5], [4.06, 7.57, 32.4], [0.51, 2.82, 31.61], [-1.28, 3.4, 30.08], [1.06, 4.66, 29.47], [-0.72, 11.13, 41.54], [4.04, 7.56, 41.55], [3.44, 5.78, 39.44], [-0.13, 1.02, 38.85], [2.85, 4.0, 37.28], [-0.72, 11.13, 36.56], [-1.31, 9.34, 34.48], [3.44, 5.78, 34.5], [2.85, 4.0, 32.44], [5.18, 5.21, 31.58], [3.44, 5.75, 29.86], [-0.15, 1.07, 29.45], [-1.91, 7.56, 41.54], [2.86, 3.99, 41.55], [-3.69, 8.16, 39.44], [-1.31, 9.34, 38.85], [-4.29, 6.37, 37.28], [-1.91, 7.56, 36.56], [-2.5, 5.78, 34.48], [-3.69, 8.16, 34.5], [-4.3, 6.37, 32.39], [-1.99, 7.59, 31.71], [-3.71, 8.17, 29.94], [-1.33, 9.27, 29.6]], "largest_force_eV_per_A": 0.018}, "notes_on_the_results": {"warnings": ["MgGeAs₂'s bare levels, and so the dipole, are those of its partly filled plane, and may be far from a real surface's. So may the line-up, where the crystals hardly bond.", "The joined cell has rearranged, moving an atom of As in MgGeAs₂ by 1.8 Å, and another search could end elsewhere.", "The crystals have begun to react or mix, and the values include that. These atoms have lost at least half of their shortest bonds to their own crystal, and are bonded to the other: 1 As of MgGeAs₂ (from Ge to Si).", "Alone, the slab of MgGeAs₂ has rearranged, moving an atom of As by 2.8 Å. Its bare levels are that slab's, and the work is measured against it.", "Alone, the slab of HfSi₂ has rearranged, moving an atom of Si by 1.5 Å. Its bare levels are that slab's, and the work is measured against it.", "The joined cell is the search's own, and wasn't started again from the lower bare slabs, so it may not be the lowest. A lower one would have a higher work, and could have another line-up and dipole.", "The comparison with measurements had each search's own bare slabs and joined cell, so it doesn't test a work that is found this way."], "why_null": "Values of other_endings, bare_work_function_eV, work_of_separation_J_per_m2 and interface_dipole_eV that aren't known to be sound are left out."}, "run_times": ["structure search with the learned potential PET-MAD and D3 (124 atoms): 224 s on 16 vCPUs (Intel Xeon).", "r²SCAN+rVV10 potentials and edges of a bulk crystal in our DFT code (8 atoms): 6 s on 16 vCPUs (AMD EPYC).", "HSE06 band edges of a bulk crystal in our DFT code (8 atoms): 21 s on 16 vCPUs (AMD EPYC).", "r²SCAN+rVV10 relaxation of a slab in our DFT code, 7 runs (60 to 124 atoms): 28 to 303 s each on 16 vCPUs (AMD EPYC, Intel Xeon).", "r²SCAN+rVV10 single point of a slab in our DFT code, 7 runs (60 to 124 atoms): 22 to 388 s each on 16 vCPUs (AMD EPYC, Intel Xeon).", "r²SCAN+rVV10 single point of the table's slab in our DFT code (64 atoms): 151 s on 16 vCPUs (Intel Xeon).", "r²SCAN+rVV10 relaxation of the film that starts from the table's slab in our DFT code (60 atoms): 130 s on 16 vCPUs (Intel Xeon).", "r²SCAN+rVV10 single point of the film that starts from the table's slab in our DFT code (60 atoms): 142 s on 16 vCPUs (Intel Xeon).", "HSE06 band edges of MgGeAs₂, at listed points and over the zone, in our DFT code (8 atoms): 18 s on 16 vCPUs (AMD EPYC)."]}